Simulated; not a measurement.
{"series": "Wet etching by water, helped by NH₃, with 3 further water molecules: Si–NHSiH₃, with OH or F on the centre", "what_changes": "the number of F groups on the centre", "about": "These values are gathered from the members' own records, and the series may have further members that aren't given here. A pair of members is compared in the methods that have both. The methods disagree on it if two put it in opposite orders, each by more than any stated margin, and it's otherwise too close to tell if one is within that margin. Signs are counted likewise. A percentage is null where the mean size is within the margin. Agreement between methods doesn't show that they're right.", "quantities": [{"quantity": "the free-energy barrier at 25 °C, in kJ/mol, as the largest rise from the separate reactants, their complex or an intermediate", "methods_and_checks": ["Each cluster is a free molecule, whose name gives the bond that breaks after a dash, or as atoms 1 and 2 of its SMILES, and one step's rate isn't a film's etch rate. The functionals' values are def2-TZVPD single points by PySCF 2.15.1, in SMD water unless another continuum is named, on B3LYP-D4's structures, which a learned potential proposed, and with B3LYP-D4's vibrations. Any CCSD(T) is Psi4 1.11's DLPNO, with MP2's correction to the basis limit and ωB97M-V's solvation. The separate reactants are the cluster alone, and the etchant with its waters, each at 1 mol/L but for water, which is pure. Every method's barrier is along the path whose top is the lowest found by ωB97M-V, though it may start from a minimum beside that path, and every method's highest free energy is on that same path, which needn't be the lowest by the other methods. These calculations missed their check against measurements. ωB97M-V's barriers are 13 kJ/mol (17%) off on average for molecules in water, and order 49 of 53 clearly different pairs rightly, but its differences are about as far off as the measured ones are large. Against films' etch rates it's 27 kJ/mol (30%) off for Si, Ge and their compounds, and 44 (54%) too low for metals' oxides. It orders only 24 of 35 clear pairs of films rightly, and wrongly makes nitride faster than silica in dilute HF, and Ge slower than Si in H₂O₂.", "Water's own path also runs in such a bath, so a barrier above water's doesn't mean that this etchant slows the step."], "members": [{"member": "Si(OH)₃–NHSiH₃", "note": "Associative.", "ωB97M-V": 59.1, "PBE0-D3(BJ)": 60.3, "r²SCAN-D4": 55.6, "LC-ωPBE-D3(BJ)": 61.7, "ωB97M-V in C-PCM": 68.6}, {"member": "Si(OH)₂F–NHSiH₃", "note": "Associative. Its record lists a doubt.", "ωB97M-V": 36.4, "PBE0-D3(BJ)": 39.6, "r²SCAN-D4": 34.5, "LC-ωPBE-D3(BJ)": 40.9, "ωB97M-V in C-PCM": 38.4}, {"member": "SiF₃–NHSiH₃", "note": "Associative. Its record lists a doubt.", "ωB97M-V": 33.7, "PBE0-D3(BJ)": 28.3, "r²SCAN-D4": 25.8, "LC-ωPBE-D3(BJ)": 31.2, "ωB97M-V in C-PCM": 33.3}], "agreement": {"margin": 4.0, "all methods": {"on_each_member's_sign": {"agree": 3, "disagree": 0}, "on_each_pair's_order": {"agree": 2, "disagree": 0, "too_close_to_tell": 1}}, "PBE0-D3(BJ) against ωB97M-V": {"on_each_member's_sign": {"agree": 3, "disagree": 0}, "on_each_pair's_order": {"agree": 2, "disagree": 0, "too_close_to_tell": 1}, "mean_difference": -0.333, "mean_absolute_difference_as_percent_of_the_mean_size": 7.6, "mean_absolute_difference_in_changes_between_members_as_percent_of_their_mean_size": 33.9}, "r²SCAN-D4 against ωB97M-V": {"on_each_member's_sign": {"agree": 3, "disagree": 0}, "on_each_pair's_order": {"agree": 2, "disagree": 0, "too_close_to_tell": 1}, "mean_difference": -4.43, "mean_absolute_difference_as_percent_of_the_mean_size": 10.3, "mean_absolute_difference_in_changes_between_members_as_percent_of_their_mean_size": 23.6}, "LC-ωPBE-D3(BJ) against ωB97M-V": {"on_each_member's_sign": {"agree": 3, "disagree": 0}, "on_each_pair's_order": {"agree": 2, "disagree": 0, "too_close_to_tell": 1}, "mean_difference": 1.53, "mean_absolute_difference_as_percent_of_the_mean_size": 7.4, "mean_absolute_difference_in_changes_between_members_as_percent_of_their_mean_size": 27.6}, "ωB97M-V in C-PCM against ωB97M-V": {"on_each_member's_sign": {"agree": 3, "disagree": 0}, "on_each_pair's_order": {"agree": 2, "disagree": 0, "too_close_to_tell": 1}, "mean_difference": 3.7, "mean_absolute_difference_as_percent_of_the_mean_size": 9.2, "mean_absolute_difference_in_changes_between_members_as_percent_of_their_mean_size": 39.0}}}, {"quantity": "the path's highest free energy above the separate reactants at 25 °C, in kJ/mol", "methods_and_checks": ["Each cluster is a free molecule, whose name gives the bond that breaks after a dash, or as atoms 1 and 2 of its SMILES, and one step's rate isn't a film's etch rate. The functionals' values are def2-TZVPD single points by PySCF 2.15.1, in SMD water unless another continuum is named, on B3LYP-D4's structures, which a learned potential proposed, and with B3LYP-D4's vibrations. Any CCSD(T) is Psi4 1.11's DLPNO, with MP2's correction to the basis limit and ωB97M-V's solvation. The separate reactants are the cluster alone, and the etchant with its waters, each at 1 mol/L but for water, which is pure. Every method's barrier is along the path whose top is the lowest found by ωB97M-V, though it may start from a minimum beside that path, and every method's highest free energy is on that same path, which needn't be the lowest by the other methods. These calculations missed their check against measurements. ωB97M-V's barriers are 13 kJ/mol (17%) off on average for molecules in water, and order 49 of 53 clearly different pairs rightly, but its differences are about as far off as the measured ones are large. Against films' etch rates it's 27 kJ/mol (30%) off for Si, Ge and their compounds, and 44 (54%) too low for metals' oxides. It orders only 24 of 35 clear pairs of films rightly, and wrongly makes nitride faster than silica in dilute HF, and Ge slower than Si in H₂O₂.", "Water's own path also runs in such a bath, so a barrier above water's doesn't mean that this etchant slows the step."], "members": [{"member": "Si(OH)₃–NHSiH₃", "ωB97M-V": 59.1, "PBE0-D3(BJ)": 60.3, "r²SCAN-D4": 55.6, "LC-ωPBE-D3(BJ)": 61.7, "ωB97M-V in C-PCM": 68.6}, {"member": "Si(OH)₂F–NHSiH₃", "ωB97M-V": 36.4, "PBE0-D3(BJ)": 39.6, "r²SCAN-D4": 32.6, "LC-ωPBE-D3(BJ)": 40.9, "ωB97M-V in C-PCM": 38.4}, {"member": "SiF₃–NHSiH₃", "ωB97M-V": 26.6, "PBE0-D3(BJ)": 28.3, "r²SCAN-D4": 24.4, "LC-ωPBE-D3(BJ)": 28.6, "ωB97M-V in C-PCM": 33.3}], "agreement": {"margin": 4.0, "all methods": {"on_each_member's_sign": {"agree": 3, "disagree": 0}, "on_each_pair's_order": {"agree": 3, "disagree": 0}}, "PBE0-D3(BJ) against ωB97M-V": {"on_each_member's_sign": {"agree": 3, "disagree": 0}, "on_each_pair's_order": {"agree": 3, "disagree": 0}, "mean_difference": 2.03, "mean_absolute_difference_as_percent_of_the_mean_size": 5.0, "mean_absolute_difference_in_changes_between_members_as_percent_of_their_mean_size": 6.2}, "r²SCAN-D4 against ωB97M-V": {"on_each_member's_sign": {"agree": 3, "disagree": 0}, "on_each_pair's_order": {"agree": 3, "disagree": 0}, "mean_difference": -3.17, "mean_absolute_difference_as_percent_of_the_mean_size": 7.8, "mean_absolute_difference_in_changes_between_members_as_percent_of_their_mean_size": 4.9}, "LC-ωPBE-D3(BJ) against ωB97M-V": {"on_each_member's_sign": {"agree": 3, "disagree": 0}, "on_each_pair's_order": {"agree": 3, "disagree": 0}, "mean_difference": 3.03, "mean_absolute_difference_as_percent_of_the_mean_size": 7.5, "mean_absolute_difference_in_changes_between_members_as_percent_of_their_mean_size": 7.7}, "ωB97M-V in C-PCM against ωB97M-V": {"on_each_member's_sign": {"agree": 3, "disagree": 0}, "on_each_pair's_order": {"agree": 3, "disagree": 0}, "mean_difference": 6.07, "mean_absolute_difference_as_percent_of_the_mean_size": 14.9, "mean_absolute_difference_in_changes_between_members_as_percent_of_their_mean_size": 23.1}}}]}